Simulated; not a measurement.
{"property": "nucleation of a metal on a surface: a small cluster, flat against heaped", "metal": "Mg", "atoms": 6, "substrate": "bare C54-TiSi₂(001)", "series": ["Mg clusters on bare C54-TiSi₂(001), by the number of atoms", "Clusters of 6 atoms on bare C54-TiSi₂(001), by the metal", "Clusters of 6 Mg atoms, by the substrate"], "slab": "The slab was cut from the bulk crystal, with 4 atomic layers. The lowest 2 are held at the bulk's places. Its cell has 96 atoms. This four-layer slab takes a slight (2×1) distortion, which is calculated and not a measured one. This clean face is only metastable. ", "method": "Plane-wave PAW DFT, with a dipole correction, a 3×3 k-mesh and 0.15 eV of Gaussian smearing, from which the energies are extrapolated to none. r²SCAN+rVV10 (cutoff 450 eV) chose the structures. RPBE (420 eV) and PBEsol (420 eV) relaxed those again wherever they give a value, with no wider search. All are on r²SCAN+rVV10's lattice. In the DFT code each final energy had a search for lower electronic states with collinear spins, which doesn't try every magnetic order. There is no spin–orbit, zero-point or thermal term, and no vibrations were calculated. The free atom is in each method's lowest state, which needn't be the real atom's.", "search": "The learned potentials PET-MAD-S v1.6.0 and PET-OMat-S v1.0.0 (with D3) and a third one relaxed 530 random, grown and altered starts, and any that split or came within 4.3 Å of its periodic image was dropped. r²SCAN+rVV10 at 450 eV on a 2×2 k-mesh shifted off Γ began to relax 27 of their low structures, and went on with 7, of which 4 had the full settings. A potential also chose some of the relaxations' steps, but every structure here ends on DFT's own forces (at most 0.06 eV/Å, or 0.08 in the other relaxed methods).", "definitions": "A cluster is heaped if an atom sits on top of others, or stands over 1.2 Å above one and clearly further from the slab, so an upright one counts. Any other is called flat, and can be tilted, puckered or even three-dimensional. Either may be a saddle. One under which a bond of the slab has parted counts apart, as reacted. Reactions, alloying and defects weren't searched for. But for their difference, the energies are of the lower of flat and heaped, and a positive binding is a gain.", "known_errors": "This method missed our own marks against measurements. In r²SCAN+rVV10, dimers' binding on metals had a median error of 47% (0.09 eV; always guessing the measured median gives 34%), too strong in 6 of 14, with the right sign in 10 of 11 changes over 0.1 eV. Lone atoms' binding, nearly all on metals, had a median error of 26% (0.53 eV; always guessing the measured median gives 15%), too strong in 21 of 26, with the right sign in 48 of 62 changes over 0.1 eV. Whether the flat cluster of six is the lower gave the observed wetting in 50 of 59 pairs, and wrongly said 'wets' in 9 and 'does not wet' in 0, while guessing that metals alone are wetted gets 50. No nitride, silica or passivated face was among these. A search of twice the effort from another seed, on 25 random pairs of this sort, ended over 0.1 eV lower for 8 of 129 structures and as much higher for 1 (by at most 1.2 eV, or 11% of that one's binding against free atoms). It found 6 forms that the first hadn't, and missed 3. With a denser mesh (and a metal one layer thicker) or a wider sheet, the binding per atom of 12 clusters of four against free atoms moved by at most 0.09 eV (2%). Heaped less flat moved by at most 0.11 eV (10% of its mean size), but for one case whose new search missed the lowest heap, by 2.0 eV.", "doubts": ["Some of these results are doubtful; see the notes after them."], "energies_eV": {"heaped less flat, for the whole cluster (positive if flat is lower)": {"r²SCAN+rVV10": 0.73, "RPBE": 0.63, "PBEsol": 0.76}, "binding per atom, against lone adatoms": {"r²SCAN+rVV10": 0.49, "RPBE": 0.48, "PBEsol": 0.49}, "binding of the last atom, against a lone adatom": {"r²SCAN+rVV10": 0.6, "RPBE": 0.56, "PBEsol": 0.58}, "energy per atom over the bulk metal": {"r²SCAN+rVV10": 0.08, "RPBE": 0.15, "PBEsol": 0.04}, "binding per atom, against free atoms": {"r²SCAN+rVV10": 1.73, "RPBE": 1.18, "PBEsol": 1.67}, "binding against two clusters, of 4 and 2 atoms": {"r²SCAN+rVV10": 0.76, "RPBE": 0.68, "PBEsol": 0.7}, "binding against two clusters, of 3 and 3 atoms": {"r²SCAN+rVV10": 0.58, "RPBE": 0.48, "PBEsol": 0.52}}, "agreement_on_the_sign": {"heaped less flat, for the whole cluster (positive if flat is lower)": "all 3 methods agree", "binding per atom, against lone adatoms": "all 3 methods agree"}, "reacted_over_the_lowest_intact_in_r²SCAN+rVV10_eV": -0.53, "structures_in_r²SCAN+rVV10": {"surface_cell_ang": [[12.55, 0.0], [-1.76, 12.49]], "flat": {"shape": "planar", "raised_atoms": 0, "distances_between_neighbours_ang": [2.89, 2.91, 2.95, 2.96, 2.96, 2.97, 3.02, 3.11, 3.46], "each_atom's_nearest_in_the_slab_ang": ["Si 2.60, Si 2.76", "Si 2.60, Si 2.88", "Si 2.66, Si 2.72, Ti 3.01", "Si 2.84, Si 2.96, Ti 3.03", "Si 2.69, Ti 2.95, Si 3.09", "Si 2.59, Si 2.76"], "heights_over_the_clean_slab's_highest_atom_but_H_ang": [2.2, 2.3, 2.23, 2.51, 2.41, 2.2], "largest_move_of_a_slab_atom_but_H_ang": 0.21, "atoms'_Hirshfeld_moments_muB": [0.0, 0.0, 0.0, 0.0, 0.0, 0.0], "moment_of_the_cell_muB": 0.0, "work_function_eV": 3.56, "binding_within_the_cluster_lifted_off_and_frozen_eV": 1.87, "binding_of_that_frozen_cluster_to_the_slab_eV": 8.54, "distance_to_its_periodic_image_ang": 6.9, "atoms_from_its_middle_ang": ["Mg 1.64 2.00 -0.10", "Mg 0.36 -3.14 -0.01", "Mg 2.67 -1.30 -0.08", "Mg -0.17 -0.31 0.20", "Mg -1.28 2.45 0.11", "Mg -3.21 0.29 -0.11"], "nearest_slab_atoms_ang": ["Si -4.30 -0.31 -2.38", "Si -0.64 -3.53 -2.37", "Si 2.29 3.17 -2.34", "Si 4.05 -2.05 -2.23", "Si -2.40 1.82 -2.26", "Si 1.03 -1.45 -2.24", "Si 0.17 1.08 -2.26", "Ti -0.43 3.80 -2.37", "Ti 3.07 0.60 -2.40", "Ti -1.65 -1.00 -2.35", "Ti 2.09 -4.03 -2.34"]}, "heaped": {"shape": "three-dimensional", "raised_atoms": 1, "distances_between_neighbours_ang": [2.9, 2.95, 2.96, 2.96, 3.0, 3.01, 3.02, 3.03, 3.09, 3.59], "each_atom's_nearest_in_the_slab_ang": ["Si 2.69, Si 2.73, Ti 3.02", "Ti 3.54", "Si 2.73, Si 2.76, Ti 2.94", "Si 2.62, Si 2.77", "Si 2.72, Si 2.73, Ti 3.11", "Si 2.59, Si 2.81"], "heights_over_the_clean_slab's_highest_atom_but_H_ang": [2.27, 3.51, 2.31, 2.16, 2.34, 2.19], "largest_move_of_a_slab_atom_but_H_ang": 0.35, "atoms'_Hirshfeld_moments_muB": [0.0, 0.1, -0.1, 0.1, 0.2, 0.1], "moment_of_the_cell_muB": 1.8, "work_function_eV": 3.71, "binding_within_the_cluster_lifted_off_and_frozen_eV": 2.28, "binding_of_that_frozen_cluster_to_the_slab_eV": 7.39, "distance_to_its_periodic_image_ang": 7.6, "atoms_from_its_middle_ang": ["Mg -2.36 1.32 -0.19", "Mg -0.02 -0.12 1.05", "Mg 0.50 2.47 -0.15", "Mg -2.15 -1.66 -0.31", "Mg 2.65 0.36 -0.12", "Mg 1.37 -2.37 -0.27"], "nearest_slab_atoms_ang": ["Si 0.49 -3.40 -2.48", "Si -2.08 -3.12 -2.48", "Si -1.01 2.10 -2.38", "Si 2.80 -1.17 -2.37", "Si -3.03 -0.11 -2.42", "Si 1.72 1.50 -2.43", "Ti 0.85 4.08 -2.59", "Ti -3.89 2.43 -2.55", "Ti 4.46 0.86 -2.60", "Ti -0.11 -0.61 -2.46", "Ti 3.33 -3.80 -2.52", "Ti -4.62 -2.34 -2.52"]}, "reacted": {"shape": "three-dimensional", "distances_between_neighbours_ang": [2.87, 2.89, 2.93, 2.99, 3.0, 3.25, 3.43, 3.44, 3.52], "each_atom's_nearest_in_the_slab_ang": ["Si 2.63, Si 2.72, Si 2.75, Ti 2.90", "Si 2.64, Si 2.70", "Si 2.62, Si 2.84, Ti 3.01", "Si 2.63, Si 2.72, Ti 2.78, Si 2.93", "Si 2.74, Si 2.76, Ti 2.98", "Si 2.89, Ti 2.97, Si 3.16"], "heights_over_the_clean_slab's_highest_atom_but_H_ang": [1.23, 2.13, 2.21, 2.0, 2.32, 2.49], "slab_bonds_parted": {"Si–Si": 3, "Si–Ti": 2}, "largest_move_of_a_slab_atom_but_H_ang": 1.58, "atoms'_Hirshfeld_moments_muB": [0.0, 0.0, 0.0, 0.0, 0.0, 0.0], "moment_of_the_cell_muB": 0.0, "work_function_eV": 3.49, "distance_to_its_periodic_image_ang": 6.8, "atoms_from_its_middle_ang": ["Mg -2.34 1.47 -0.83", "Mg -2.21 -1.84 0.07", "Mg 2.81 -0.18 0.15", "Mg 0.65 3.17 -0.07", "Mg 1.13 -2.66 0.25", "Mg -0.04 0.03 0.42"], "nearest_slab_atoms_ang": ["Si 3.44 0.92 -2.15", "Si -1.08 3.15 -2.42", "Si -0.70 5.15 -1.14", "Si -3.31 -2.99 -2.03", "Si -1.21 -0.63 -2.13", "Si 2.40 3.51 -2.12", "Si 1.40 -1.25 -2.08", "Si -4.69 2.16 -2.09", "Si 2.29 -3.69 -2.02", "Ti 0.72 1.33 -2.14", "Ti -4.13 -0.41 -2.12", "Ti -0.54 -3.20 -2.16", "Ti 4.13 -1.66 -2.11"]}}, "lone_adatom": {"binding_against_the_free_atom_eV": {"r²SCAN+rVV10": 1.24, "RPBE": 0.7, "PBEsol": 1.18}, "in_r²SCAN+rVV10": {"each_atom's_nearest_in_the_slab_ang": ["Si 2.68, Si 2.68"], "heights_over_the_clean_slab's_highest_atom_but_H_ang": [2.08], "largest_move_of_a_slab_atom_but_H_ang": 0.16, "bader_charge_e": 0.82, "atoms'_Hirshfeld_moments_muB": [0.1], "moment_of_the_cell_muB": 0.8, "work_function_eV": 3.72}}, "free_atom's_unpaired_electrons": {"r²SCAN+rVV10": 0.0, "RPBE": 0.0, "PBEsol": 0.0}, "bulk_metal_cohesive_energy_eV": {"r²SCAN+rVV10": 1.82, "RPBE": 1.33, "PBEsol": 1.72}, "clean_slab_in_r²SCAN+rVV10": {"work_function_eV": 3.84}, "other_runs": "Those of the lone adatom, the clean slab and the other references are in this pair's record of two atoms, and each smaller cluster's in its own.", "notes_on_the_results": {"doubts": ["With 6 Mg a learned potential gave a lower structure that came too near its periodic image, such as an endless chain, so a larger cell may hold a lower and longer shape.", "With 1, 2, 3, 4, 5 and 6 Mg a reacted structure lies lower in r²SCAN+rVV10, so the intact ones that the energies use are only metastable."]}, "run_times": ["relaxations with a learned potential, and not DFT, 5 runs (102 atoms): 1 to 28 s each on one shared H100.", "search for a cluster's structures on the learned potential PET-MAD-S v1.6.0 (102 atoms): 1,300 s on 8 vCPUs (AMD EPYC).", "search for a cluster's structures on the learned potential PET-OMat-S v1.0.0 (102 atoms): 1,084 s on 8 vCPUs (AMD EPYC).", "r²SCAN+rVV10 points of a first look at a cluster, in the DFT code, 13 runs (102 atoms): 10 to 17 s each on one H100.", "r²SCAN+rVV10 points of a first look at a cluster (first steps chosen on PET-MAD-S v1.6.0, corrected to them), in the DFT code, 8 runs (102 atoms): 19 to 22 s each on one H100.", "r²SCAN+rVV10 points of a first look at a cluster (first steps chosen on PET-OMat-S v1.0.0, corrected to them), in the DFT code, 6 runs (102 atoms): 17 to 18 s each on one H100.", "r²SCAN+rVV10 points that relax a cluster (first steps chosen on PET-MAD-S v1.6.0, corrected to them), in the DFT code, 2 runs (102 atoms): 19 s each on one H100.", "r²SCAN+rVV10 points that relax a cluster, in the DFT code (102 atoms): 10 s on one H100.", "r²SCAN+rVV10 points that relax a cluster (first steps chosen on PET-OMat-S v1.0.0, corrected to them), in the DFT code (102 atoms): 21 s on one H100.", "r²SCAN+rVV10 points that relax a cluster, with the search for lower states (first steps chosen on PET-MAD-S v1.6.0, corrected to them), in the DFT code, 2 runs (102 atoms): 67 to 78 s each on one H100.", "r²SCAN+rVV10 points that relax a cluster, with the search for lower states, in the DFT code, 2 runs (102 atoms): 68 to 116 s each on one H100.", "RPBE points that relax a cluster, with the search for lower states (first steps chosen on PET-MAD-S v1.6.0, corrected to them), in the DFT code (102 atoms): 48 s on one H100.", "PBEsol points that relax a cluster, with the search for lower states (first steps chosen on PET-MAD-S v1.6.0, corrected to them), in the DFT code (102 atoms): 34 s on one H100.", "r²SCAN+rVV10 single points of a cluster lifted off its slab, with the search for lower states, in the DFT code, 2 runs (6 atoms): 12 to 14 s each on one H100.", "RPBE points that relax a cluster, with the search for lower states, in the DFT code (102 atoms): 47 s on one H100.", "PBEsol points that relax a cluster, with the search for lower states, in the DFT code (102 atoms): 39 s on one H100."]}